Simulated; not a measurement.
{"material": "Im-3m W(111) on P6₃/mmc MoSe₂(0001)", "family": "metals on semiconductors and insulators", "design": {"substrate": "MoSe2", "film": "W", "fit": 1}, "method": "One abrupt interface between two stoichiometric slabs in vacuum, at 0 K, with the film strained to the substrate. Indices are on the axes of each space group's standard setting. Each crystal was relaxed beforehand in r²SCAN+rVV10 in VASP. The learned potential PET-MAD ranked its faces and endings, and with D3 chose the arrangement, and but for magnetic metals and some other magnets set the film's thinning and inner displacements and each slab's far face, which DFT holds as they are. r²SCAN+rVV10 in our DFT code (PAW, 480 eV, dipole correction) relaxed up to 6 Å on each side of the interface, and the same atoms of each slab alone, for up to three pairs of endings. The values are those of the pair with the highest work of separation less the cost of its two cuts, which is the potential's less what the bare slabs gain in DFT. Band edges are those of the unstrained bulk crystals in HSE06, plus any spin–orbit shift from r²SCAN in VASP, lined up by the atoms' potentials in each slab's middle, and followed to the interface along any field there.", "check_against_measurements": {"summary": "The barriers were compared with published measurements on 249 pairs, whatever face was measured and with a pair's two barriers related by its measured gap, and were 0.45 eV off for electrons and 0.53 for holes (root mean square), with the largest misses on wide gaps. Their differences between two substrates under one metal beat predicting none, though for electrons only narrowly without the gaps of over 5 eV, but those between two metals on one substrate didn't: they were 0.44 eV off against 0.38, though 70% of those measured at 0.2 eV or more had the right sign. The works were compared with those of 62 pairs, mostly from liquid drops on ceramics or glass and then raised by 28% (the median by which the solid metals' calculated surface energies exceed their liquids' measured surface tensions), and were 0.76 J/m² too high on average, most of all on nitrides, SiC and diamond, and their differences were worse than predicting none (1.04 against 0.54 J/m²). The dipole is unchecked. Where two metals' barriers were calculated to differ by 0.65 eV or more, the measured difference was typically a third of that, so a ranking of metals is the calculation's, and may not hold in real contacts. The 25 electron barriers that were calculated at 0.6 eV or less, with 1.5 eV or more for holes, were 0.5 eV too low on average. About a fifth of the library was added after this comparison: most of its magnets, ordered alloys and semimetals, every crystal of over 24 atoms, and those with Pr, Nd or a noble gas. Eleven electron barriers with those metals, seven of them Cr's, were then 0.77 eV off, or 0.43 without Cr on BN, which was 2.2 eV too low. Three more were stopped unfinished.", "properties": {"electron barrier": {"bar": "missed, with an error in a change of substrate of 0.63 eV, against a bar of 0.40 and 1.31 for predicting no change", "least_change_taken_as_resolved": "0.65 eV"}, "hole barrier": {"bar": "missed, with an error in a change of substrate of 0.80 eV, against a bar of 0.40 and 1.71 for predicting no change", "least_change_taken_as_resolved": "0.8 eV"}}, "failed": {"a barrier's change between two metals on one substrate": "an error of 0.44 eV, against a bar of 0.40 and 0.38 for predicting no change", "work of separation": "an error in a change of 1.04 J/m², against a bar of 0.45 and 0.54 for predicting no change"}}, "known_limit": "Against measurements of liquid metals on crystals with a gap, this method's works of separation did worse than predicting no change. They are those of ideal, clean faces, and can be many times the measured ones, above all on diamond, SiC and nitrides.", "warnings": ["Nothing tests how far the two crystals would react in time, or whether this interface could be grown. Other faces, endings or oxygen contents can give very different values."], "substrate": {"formula": "MoSe2", "space_group": "P6_3/mmc", "lattice_lengths_A": [3.31, 3.31, 13.126], "face": "(0001)", "cells_in_the_ending": 1, "outer_planes_before_relaxing": "Se, Mo at 1.7 Å", "on_the_relaxed_bare_face": "each element's outermost atom lies at a depth of 0.0 Å for Se and 1.7 Å for Mo", "hse06_gap_eV": 1.4, "r2scan_rvv10_gap_without_spin_orbit_coupling_eV": 1.0, "spin_orbit_coupling_included": true, "bare_ionisation_energy_eV": 5.4, "bare_electron_affinity_eV": 4.0}, "film": {"formula": "W", "space_group": "Im-3m", "lattice_lengths_A": [3.159, 3.159, 3.159], "face": "(111)", "cells_in_the_ending": 1, "outer_planes_before_relaxing": "W, W at 0.9 Å, W at 1.8 Å, W at 2.7 Å", "note": "The lattice lengths are the unstrained crystal's, and the bare levels the strained film's.", "bare_work_function_eV": 4.3}, "fit": "4 cells of W(111) on 7 of MoSe₂(0001), with [01-1] along [5-4-10], in 66.4 Å² and 136 atoms; the film is strained by −2.0% and −2.0% in the plane and +1.9% along its normal", "values": {"electron_barrier_eV": 0.72, "hole_barrier_eV": 0.69, "work_of_separation_J_per_m2": 1.35, "shortest_distance_across_A": 2.51, "interface_dipole_eV": -0.41}, "standard_errors": {}, "definitions": {"electron_barrier_eV": "The substrate's conduction edge less the Fermi level.", "hole_barrier_eV": "The Fermi level less the substrate's valence edge.", "work_of_separation_J_per_m2": "The energy to part the interface into two relaxed slabs, with the film still strained.", "shortest_distance_across_A": "The shortest distance between an atom of the substrate and one of the film.", "interface_dipole_eV": "How far joining raises the film's levels against the substrate's, from where a common vacuum level puts them."}, "search": ["the learned potential PET-MAD, with D3's dispersion, relaxed 32 placings, and has a work of separation of 1.64 J/m² for this one", "MoSe₂ ends, before relaxing and in one cell of its face, in Se, Mo at 1.7 Å"], "other_endings": [], "bonding": "shortest distance across 2.51 Å (W–Se, the film's atom first); contacts within 1.17 times their covalent radii and 0.7 Å of both atoms' shortest: W–Se 18.1 per nm² at 2.51–3.10 Å", "structure": {"cell_A": [[-1.655, 8.6, 0.0], [-6.62, -5.733, 0.0], [0.0, 0.0, 50.4]], "symbols": "Se Mo Se Se Mo Se Se Mo Se Se Mo Se Se Mo Se Se Mo Se Se Mo Se Se Mo Se Se Mo Se Se Mo Se Se Mo Se Se Mo Se Se Mo Se Se Mo Se Se Mo Se Se Mo Se Se Mo Se Se Mo Se Se Mo Se Se Mo Se Se Mo Se Se Mo Se Se Mo Se Se Mo Se Se Mo Se Se Mo Se Se Mo Se Se Mo Se W W W W W W W W W W W W W W W W W W W W W W W W W W W W W W W W W W W W W W W W W W W W W W W W W W W W", "substrate_atoms": 84, "positions_from_the_learned_potential_A": [[-3.31, -1.91, 7.24], [-4.96, -0.96, 8.9], [-3.31, -1.91, 10.55], [-4.96, -0.96, 13.83], [-3.31, -1.91, 15.49], [-4.96, -0.96, 17.15], [-3.31, -1.91, 20.4], [-4.96, -0.96, 22.05], [-3.31, -1.91, 23.71], [-5.02, -1.0, 26.95], [-3.37, -1.88, 28.6], [-4.84, -0.95, 30.57], [-4.96, 0.96, 7.24], [-6.62, 1.91, 8.9], [-4.96, 0.95, 10.55], [-6.62, 1.91, 13.83], [-4.96, 0.96, 15.49], [-6.62, 1.91, 17.15], [-4.96, 0.96, 20.4], [-6.62, 1.91, 22.05], [-4.96, 0.96, 23.71], [-6.62, 1.92, 26.99], [-4.98, 0.84, 28.62], [-6.6, 1.9, 30.16], [-1.65, 0.96, 7.24], [-3.31, 1.91, 8.9], [-1.65, 0.95, 10.55], [-3.31, 1.91, 13.83], [-1.66, 0.96, 15.49], [-3.31, 1.91, 17.15], [-1.66, 0.96, 20.4], [-3.31, 1.91, 22.05], [-1.66, 0.96, 23.71], [-3.32, 1.9, 26.99], [-1.6, 0.98, 28.61], [-3.31, 1.93, 30.16], [-3.31, 3.82, 7.24], [-4.96, 4.78, 8.9], [-3.31, 3.82, 10.55], [-4.96, 4.78, 13.83], [-3.31, 3.82, 15.49], [-4.96, 4.78, 17.15], [-3.31, 3.82, 20.4], [-4.96, 4.78, 22.05], [-3.31, 3.82, 23.71], [-4.95, 4.77, 26.99], [-3.2, 3.86, 28.61], [-4.98, 4.76, 30.16], [-6.62, 3.82, 7.24], [-6.62, -3.82, 8.9], [-6.62, 3.82, 10.55], [-6.62, -3.82, 13.83], [-6.62, 3.82, 15.49], [-6.62, -3.82, 17.15], [-6.62, 3.82, 20.4], [-6.62, -3.82, 22.05], [-6.62, 3.82, 23.71], [-6.64, -3.76, 26.95], [-6.71, 3.89, 28.61], [-6.67, -3.94, 30.57], [-6.62, -1.91, 7.24], [-1.65, 4.78, 8.9], [-6.62, -1.91, 10.55], [-1.66, 4.78, 13.83], [-6.62, -1.91, 15.49], [-1.66, 4.78, 17.15], [-6.62, -1.91, 20.4], [-1.66, 4.78, 22.05], [-6.62, -1.91, 23.71], [-1.59, 4.75, 26.95], [-6.62, -1.92, 28.65], [-1.73, 4.87, 30.56], [-1.65, 6.69, 7.24], [-1.65, -0.96, 8.9], [-1.65, 6.69, 10.55], [-1.66, -0.96, 13.83], [-1.66, 6.69, 15.49], [-1.66, -0.96, 17.15], [-1.66, 6.69, 20.4], [-1.66, -0.96, 22.05], [-1.66, 6.69, 23.71], [-1.65, -0.96, 26.98], [-1.65, 6.62, 28.6], [-1.65, -0.96, 30.22], [-7.45, 2.39, 43.16], [-4.96, -3.82, 42.4], [-0.83, 1.43, 41.58], [-3.31, 0.96, 40.61], [-4.97, -3.82, 39.68], [-0.83, 1.43, 38.75], [-7.45, 2.39, 37.82], [-4.97, -3.82, 36.89], [-0.83, 1.43, 35.97], [-7.46, 2.39, 35.05], [-4.97, -3.82, 34.11], [-0.85, 1.45, 33.21], [-7.46, 2.41, 32.45], [-3.31, 0.96, 43.16], [-2.48, 3.35, 42.4], [-4.97, 2.87, 41.58], [-7.45, 2.39, 40.61], [-2.49, 3.34, 39.68], [-4.97, 2.87, 38.75], [-3.32, 0.96, 37.82], [-2.48, 3.34, 36.89], [-4.97, 2.86, 35.98], [-3.31, 0.95, 35.05], [-2.48, 3.34, 34.1], [-4.97, 2.86, 33.26], [-3.32, 0.94, 32.46], [-6.62, -1.91, 43.16], [-5.79, 0.48, 42.4], [-1.66, 5.73, 41.58], [-4.14, 5.26, 40.61], [-5.8, 0.48, 39.68], [-1.66, 5.73, 38.75], [-6.63, -1.91, 37.82], [-5.8, 0.47, 36.89], [-1.66, 5.73, 35.97], [-6.62, -1.91, 34.99], [-5.8, 0.47, 34.1], [-1.63, 5.73, 33.2], [-6.62, -1.91, 32.23], [-4.14, 5.26, 43.16], [-1.65, -0.95, 42.4], [-4.14, -1.43, 41.58], [-6.62, -1.91, 40.61], [-1.66, -0.96, 39.68], [-4.14, -1.43, 38.75], [-4.14, 5.26, 37.82], [-1.66, -0.96, 36.9], [-4.15, -1.44, 35.97], [-4.14, 5.26, 35.05], [-1.66, -0.96, 34.11], [-4.15, -1.46, 33.21], [-4.12, 5.25, 32.45]], "relaxed_positions_A": [[-3.31, -1.91, 7.24], [-4.96, -0.96, 8.9], [-3.31, -1.91, 10.55], [-4.96, -0.96, 13.83], [-3.31, -1.91, 15.49], [-4.96, -0.96, 17.15], [-3.31, -1.91, 20.4], [-4.96, -0.96, 22.05], [-3.31, -1.91, 23.71], [-5.0, -1.02, 26.92], [-3.35, -1.89, 28.58], [-4.82, -0.96, 30.54], [-4.96, 0.96, 7.24], [-6.62, 1.91, 8.9], [-4.96, 0.95, 10.55], [-6.62, 1.91, 13.83], [-4.96, 0.96, 15.49], [-6.62, 1.91, 17.15], [-4.96, 0.96, 20.4], [-6.62, 1.91, 22.05], [-4.96, 0.96, 23.71], [-6.62, 1.91, 26.97], [-5.0, 0.82, 28.6], [-6.61, 1.89, 30.16], [-1.65, 0.96, 7.24], [-3.31, 1.91, 8.9], [-1.65, 0.95, 10.55], [-3.31, 1.91, 13.83], [-1.66, 0.96, 15.49], [-3.31, 1.91, 17.15], [-1.66, 0.96, 20.4], [-3.31, 1.91, 22.05], [-1.66, 0.96, 23.71], [-3.33, 1.91, 26.97], [-1.61, 0.97, 28.58], [-3.32, 1.92, 30.15], [-3.31, 3.82, 7.24], [-4.96, 4.78, 8.9], [-3.31, 3.82, 10.55], [-4.96, 4.78, 13.83], [-3.31, 3.82, 15.49], [-4.96, 4.78, 17.15], [-3.31, 3.82, 20.4], [-4.96, 4.78, 22.05], [-3.31, 3.82, 23.71], [-4.95, 4.75, 26.98], [-3.16, 3.87, 28.6], [-4.97, 4.75, 30.16], [-6.62, 3.82, 7.24], [-6.62, -3.82, 8.9], [-6.62, 3.82, 10.55], [-6.62, -3.82, 13.83], [-6.62, 3.82, 15.49], [-6.62, -3.82, 17.15], [-6.62, 3.82, 20.4], [-6.62, -3.82, 22.05], [-6.62, 3.82, 23.71], [-6.64, -3.76, 26.93], [-6.71, 3.88, 28.6], [-6.69, -3.94, 30.51], [-6.62, -1.91, 7.24], [-1.65, 4.78, 8.9], [-6.62, -1.91, 10.55], [-1.66, 4.78, 13.83], [-6.62, -1.91, 15.49], [-1.66, 4.78, 17.15], [-6.62, -1.91, 20.4], [-1.66, 4.78, 22.05], [-6.62, -1.91, 23.71], [-1.59, 4.77, 26.89], [-6.64, -1.89, 28.6], [-1.75, 4.91, 30.58], [-1.65, 6.69, 7.24], [-1.65, -0.96, 8.9], [-1.65, 6.69, 10.55], [-1.66, -0.96, 13.83], [-1.66, 6.69, 15.49], [-1.66, -0.96, 17.15], [-1.66, 6.69, 20.4], [-1.66, -0.96, 22.05], [-1.66, 6.69, 23.71], [-1.65, -0.97, 26.93], [-1.66, 6.6, 28.58], [-1.65, -0.96, 30.23], [-7.44, 2.4, 43.18], [-4.96, -3.81, 42.43], [-0.82, 1.44, 41.6], [-3.31, 0.97, 40.64], [-4.96, -3.81, 39.7], [-0.83, 1.44, 38.77], [-7.45, 2.4, 37.84], [-4.97, -3.82, 36.9], [-0.83, 1.45, 35.98], [-7.46, 2.39, 35.07], [-4.98, -3.82, 34.11], [-0.84, 1.47, 33.21], [-7.46, 2.42, 32.46], [-3.31, 0.97, 43.18], [-2.48, 3.36, 42.43], [-4.96, 2.88, 41.6], [-7.45, 2.4, 40.64], [-2.48, 3.35, 39.7], [-4.97, 2.88, 38.77], [-3.31, 0.97, 37.84], [-2.48, 3.36, 36.9], [-4.97, 2.87, 35.97], [-3.3, 0.96, 35.07], [-2.48, 3.35, 34.11], [-4.97, 2.88, 33.26], [-3.34, 0.93, 32.46], [-6.62, -1.9, 43.18], [-5.79, 0.49, 42.43], [-1.65, 5.74, 41.6], [-4.14, 5.27, 40.64], [-5.79, 0.49, 39.7], [-1.66, 5.74, 38.77], [-6.62, -1.9, 37.84], [-5.8, 0.48, 36.9], [-1.65, 5.74, 35.98], [-6.62, -1.9, 35.02], [-5.79, 0.47, 34.1], [-1.63, 5.74, 33.22], [-6.63, -1.91, 32.22], [-4.13, 5.27, 43.18], [-1.65, -0.94, 42.43], [-4.13, -1.42, 41.6], [-6.62, -1.9, 40.64], [-1.66, -0.94, 39.7], [-4.14, -1.42, 38.77], [-4.14, 5.27, 37.84], [-1.66, -0.95, 36.9], [-4.15, -1.43, 35.98], [-4.14, 5.28, 35.07], [-1.66, -0.95, 34.11], [-4.16, -1.45, 33.21], [-4.11, 5.25, 32.46]], "largest_force_eV_per_A": 0.024}, "run_times": ["structure search with the learned potential PET-MAD and D3 (136 atoms): 205 s on 16 vCPUs (AMD EPYC).", "r²SCAN+rVV10 potentials and edges of a bulk crystal in our DFT code (6 atoms): 5 s on 16 vCPUs (AMD EPYC).", "HSE06 band edges of a bulk crystal in our DFT code (6 atoms): 9 s on 16 vCPUs (AMD EPYC).", "r²SCAN+rVV10 relaxation of a slab in our DFT code, 3 runs (52 to 136 atoms): 80 to 329 s each on 16 vCPUs (AMD EPYC).", "r²SCAN+rVV10 single point of a slab in our DFT code, 3 runs (52 to 136 atoms): 41 to 555 s each on 16 vCPUs (AMD EPYC)."]}